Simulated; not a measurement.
{"series": "Ordered monolayers: R = 11-hydroxyundecyl; bare W(110); 4.04 molecules per nm²", "what_changes": "the head", "about": "These values are gathered from the members' own records, and the series may have further members that aren't given here. A pair of members is compared in the methods that have both. The methods disagree on it if two put it in opposite orders, each by more than any stated margin, and it's otherwise too close to tell if one is within that margin. Signs are counted likewise. A percentage is null where the mean size is within the margin. Agreement between methods doesn't show that they're right.", "quantities": [{"quantity": "the energy of the equation, per molecule, in eV", "methods_and_checks": ["Plane-wave PAW DFT in VASP 6.6.1, at 0 K with no vibrations. rev-vdW-DF2 relaxed the structures, and r²SCAN+rVV10, optB88-vdW and BEEF-vdW are single points on those. These calculations missed our marks against measured monolayers, as their changes of work function are off by 69 to 87%, mostly too negative, and their energies are unchecked. A second, harder search of 55 random layers found a packing over 0.1 eV lower for 3 of them, by up to 0.3 eV (16%). It moved their changes of work function, which depend strongly on the packing, by about 0.14 eV (12%) on average, and by up to 1.6 eV."], "members": [{"member": "R–COOH → RCOO* + ½ H₂", "note": "A carboxylate has bent over, and binds through its carbon too, with two single C–O bonds. Its dipole is unlike the upright form's.", "rev-vdW-DF2": -3.11, "r²SCAN+rVV10": -3.24, "optB88-vdW": -3.52, "BEEF-vdW": -2.47}, {"member": "R–PO(OH)₂ → RPO₃H* + ½ H₂", "rev-vdW-DF2": -3.62, "r²SCAN+rVV10": -3.84, "optB88-vdW": -4.07, "BEEF-vdW": -3.01}, {"member": "R–SH → RS* + ½ H₂", "rev-vdW-DF2": -3.33, "r²SCAN+rVV10": -3.54, "optB88-vdW": -3.63, "BEEF-vdW": -2.79}], "agreement": {"margin": 0.1, "all methods": {"on_each_member's_sign": {"agree": 3, "disagree": 0}, "on_each_pair's_order": {"agree": 3, "disagree": 0}}, "r²SCAN+rVV10 against rev-vdW-DF2": {"on_each_member's_sign": {"agree": 3, "disagree": 0}, "on_each_pair's_order": {"agree": 3, "disagree": 0}, "mean_difference": -0.187, "mean_absolute_difference_as_percent_of_the_mean_size": 5.6, "mean_absolute_difference_in_changes_between_members_as_percent_of_their_mean_size": 17.6}, "optB88-vdW against rev-vdW-DF2": {"on_each_member's_sign": {"agree": 3, "disagree": 0}, "on_each_pair's_order": {"agree": 3, "disagree": 0}, "mean_difference": -0.387, "mean_absolute_difference_as_percent_of_the_mean_size": 11.5, "mean_absolute_difference_in_changes_between_members_as_percent_of_their_mean_size": 29.4}, "BEEF-vdW against rev-vdW-DF2": {"on_each_member's_sign": {"agree": 3, "disagree": 0}, "on_each_pair's_order": {"agree": 3, "disagree": 0}, "mean_difference": 0.597, "mean_absolute_difference_as_percent_of_the_mean_size": 17.8, "mean_absolute_difference_in_changes_between_members_as_percent_of_their_mean_size": 19.6}}}, {"quantity": "the change of work function, in eV", "methods_and_checks": ["Plane-wave PAW DFT in VASP 6.6.1, at 0 K with no vibrations. rev-vdW-DF2 relaxed the structures, and r²SCAN+rVV10, optB88-vdW and BEEF-vdW are single points on those. These calculations missed our marks against measured monolayers, as their changes of work function are off by 69 to 87%, mostly too negative, and their energies are unchecked. A second, harder search of 55 random layers found a packing over 0.1 eV lower for 3 of them, by up to 0.3 eV (16%). It moved their changes of work function, which depend strongly on the packing, by about 0.14 eV (12%) on average, and by up to 1.6 eV."], "members": [{"member": "R–COOH → RCOO* + ½ H₂", "note": "A carboxylate has bent over, and binds through its carbon too, with two single C–O bonds. Its dipole is unlike the upright form's.", "rev-vdW-DF2": -2.02, "r²SCAN+rVV10": -2.15, "optB88-vdW": -1.96, "BEEF-vdW": -1.9}, {"member": "R–PO(OH)₂ → RPO₃H* + ½ H₂", "rev-vdW-DF2": -3.09, "r²SCAN+rVV10": -3.21, "optB88-vdW": -3.05, "BEEF-vdW": -2.95}, {"member": "R–SH → RS* + ½ H₂", "rev-vdW-DF2": -1.7, "r²SCAN+rVV10": -1.83, "optB88-vdW": -1.66, "BEEF-vdW": -1.59}], "agreement": {"margin": 0.3, "all methods": {"on_each_member's_sign": {"agree": 3, "disagree": 0}, "on_each_pair's_order": {"agree": 2, "disagree": 0, "too_close_to_tell": 1}}, "r²SCAN+rVV10 against rev-vdW-DF2": {"on_each_member's_sign": {"agree": 3, "disagree": 0}, "on_each_pair's_order": {"agree": 3, "disagree": 0}, "mean_difference": -0.127, "mean_absolute_difference_as_percent_of_the_mean_size": 5.6, "mean_absolute_difference_in_changes_between_members_as_percent_of_their_mean_size": 0.7}, "optB88-vdW against rev-vdW-DF2": {"on_each_member's_sign": {"agree": 3, "disagree": 0}, "on_each_pair's_order": {"agree": 2, "disagree": 0, "too_close_to_tell": 1}, "mean_difference": 0.0467, "mean_absolute_difference_as_percent_of_the_mean_size": 2.1, "mean_absolute_difference_in_changes_between_members_as_percent_of_their_mean_size": 1.4}, "BEEF-vdW against rev-vdW-DF2": {"on_each_member's_sign": {"agree": 3, "disagree": 0}, "on_each_pair's_order": {"agree": 3, "disagree": 0}, "mean_difference": 0.123, "mean_absolute_difference_as_percent_of_the_mean_size": 5.4, "mean_absolute_difference_in_changes_between_members_as_percent_of_their_mean_size": 2.2}}}]}